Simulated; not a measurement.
{"material": "Fm-3m Cu(110) on F-43m BP(110)", "family": "metals on semiconductors and insulators", "design": {"substrate": "BP", "film": "Cu", "fit": 1}, "method": "One abrupt interface between two stoichiometric slabs in vacuum, at 0 K, with the film strained to the substrate. Indices are on the axes of each space group's standard setting. Each crystal was relaxed beforehand in r²SCAN+rVV10 in VASP. The learned potential PET-MAD ranked its faces and endings, and with D3 chose the arrangement, and but for magnetic metals and some other magnets set the film's thinning and inner displacements and each slab's far face, which DFT holds as they are. r²SCAN+rVV10 in our DFT code (PAW, 480 eV, dipole correction) relaxed up to 6 Å on each side of the interface, and the same atoms of each slab alone, for up to three pairs of endings. The values are those of the pair with the highest work of separation less the cost of its two cuts, which is the potential's less what the bare slabs gain in DFT. Band edges are those of the unstrained bulk crystals in HSE06, plus any spin–orbit shift from r²SCAN in VASP, lined up by the atoms' potentials in each slab's middle, and followed to the interface along any field there.", "check_against_measurements": {"summary": "The barriers were compared with published measurements on 249 pairs, whatever face was measured and with a pair's two barriers related by its measured gap, and were 0.45 eV off for electrons and 0.53 for holes (root mean square), with the largest misses on wide gaps. Their differences between two substrates under one metal beat predicting none, though for electrons only narrowly without the gaps of over 5 eV, but those between two metals on one substrate didn't: they were 0.44 eV off against 0.38, though 70% of those measured at 0.2 eV or more had the right sign. The works were compared with those of 62 pairs, mostly from liquid drops on ceramics or glass and then raised by 28% (the median by which the solid metals' calculated surface energies exceed their liquids' measured surface tensions), and were 0.76 J/m² too high on average, most of all on nitrides, SiC and diamond, and their differences were worse than predicting none (1.04 against 0.54 J/m²). The dipole is unchecked. Where two metals' barriers were calculated to differ by 0.65 eV or more, the measured difference was typically a third of that, so a ranking of metals is the calculation's, and may not hold in real contacts. The 25 electron barriers that were calculated at 0.6 eV or less, with 1.5 eV or more for holes, were 0.5 eV too low on average. About a fifth of the library was added after this comparison: most of its magnets, ordered alloys and semimetals, every crystal of over 24 atoms, and those with Pr, Nd or a noble gas. Eleven electron barriers with those metals, seven of them Cr's, were then 0.77 eV off, or 0.43 without Cr on BN, which was 2.2 eV too low. Three more were stopped unfinished.", "properties": {"electron barrier": {"bar": "missed, with an error in a change of substrate of 0.63 eV, against a bar of 0.40 and 1.31 for predicting no change", "least_change_taken_as_resolved": "0.65 eV"}, "hole barrier": {"bar": "missed, with an error in a change of substrate of 0.80 eV, against a bar of 0.40 and 1.71 for predicting no change", "least_change_taken_as_resolved": "0.8 eV"}}, "failed": {"a barrier's change between two metals on one substrate": "an error of 0.44 eV, against a bar of 0.40 and 0.38 for predicting no change", "work of separation": "an error in a change of 1.04 J/m², against a bar of 0.45 and 0.54 for predicting no change"}}, "known_limit": "Against measurements of liquid metals on crystals with a gap, this method's works of separation did worse than predicting no change. They are those of ideal, clean faces, and can be many times the measured ones, above all on diamond, SiC and nitrides. Our DFT code often warns that a k-mesh, which is shifted off Γ, lacks the crystal's symmetry. For 107 bulk crystals with that warning, the HSE06 gaps were within 0.1 eV of VASP's. Its effect on the slabs is untested.", "warnings": ["Nothing tests how far the two crystals would react in time, or whether this interface could be grown. Other faces, endings or oxygen contents can give very different values."], "substrate": {"formula": "BP", "space_group": "F-43m", "lattice_lengths_A": [4.527, 4.527, 4.527], "face": "(110)", "cells_in_the_ending": 1, "outer_planes_before_relaxing": "BP, BP at 1.6 Å", "on_the_relaxed_bare_face": "each element's outermost atom lies at a depth of 0.0 Å for P and 0.5 Å for B", "hse06_gap_eV": 1.95, "r2scan_rvv10_gap_without_spin_orbit_coupling_eV": 1.38, "spin_orbit_coupling_included": false, "bare_ionisation_energy_eV": 6.09, "bare_electron_affinity_eV": 4.14}, "film": {"formula": "Cu", "space_group": "Fm-3m", "lattice_lengths_A": [3.569, 3.569, 3.569], "face": "(110)", "cells_in_the_ending": 1, "outer_planes_before_relaxing": "Cu, Cu at 1.3 Å, Cu at 2.5 Å", "note": "The lattice lengths are the unstrained crystal's, and the bare levels the strained film's.", "bare_work_function_eV": 4.4}, "fit": "3 cells of Cu(110) on 2 of BP(110), with [1-1-2] along [001], in 29.0 Å² and 86 atoms; the film is strained by +3.5% and +3.5% in the plane and −2.0% along its normal", "values": {"electron_barrier_eV": 1.17, "hole_barrier_eV": 0.78, "work_of_separation_J_per_m2": 2.35, "shortest_distance_across_A": 2.09, "interface_dipole_eV": -0.9}, "standard_errors": {}, "definitions": {"electron_barrier_eV": "The substrate's conduction edge less the Fermi level.", "hole_barrier_eV": "The Fermi level less the substrate's valence edge.", "work_of_separation_J_per_m2": "The energy to part the interface into two relaxed slabs, with the film still strained.", "shortest_distance_across_A": "The shortest distance between an atom of the substrate and one of the film.", "interface_dipole_eV": "How far joining raises the film's levels against the substrate's, from where a common vacuum level puts them."}, "search": ["the learned potential PET-MAD, with D3's dispersion, relaxed 32 placings, and has a work of separation of 2.61 J/m² for this one", "BP ends, before relaxing and in one cell of its face, in BP, BP at 1.6 Å"], "other_endings": [], "bonding": "shortest distance across 2.09 Å (Cu–B, the film's atom first); contacts within 1.17 times their covalent radii and 0.7 Å of both atoms' shortest: Cu–B 10.4 per nm² at 2.09–2.41 Å, Cu–P 17.3 per nm² at 2.28–2.75 Å", "structure": {"cell_A": [[0.0, 4.527, 0.0], [-6.402, 0.0, 0.0], [0.0, 0.0, 48.0]], "symbols": "B P B P B P B P B P B P B P B P B P B P B P B P B P B P B P B P B P B P B P B P B P B P B P B P B P B P B P B P Cu Cu Cu Cu Cu Cu Cu Cu Cu Cu Cu Cu Cu Cu Cu Cu Cu Cu Cu Cu Cu Cu Cu Cu Cu Cu Cu Cu Cu Cu", "substrate_atoms": 56, "positions_from_the_learned_potential_A": [[-1.6, 2.03, 7.8], [-3.2, 1.09, 7.33], [-3.2, 0.0, 9.05], [-1.6, 3.43, 9.08], [-1.6, 2.26, 10.69], [-3.2, 1.13, 10.67], [-3.2, 0.0, 12.28], [-1.6, 3.4, 12.28], [-1.6, 2.26, 13.88], [-3.2, 1.13, 13.88], [-3.2, 0.0, 15.48], [-1.6, 3.4, 15.48], [-1.6, 2.26, 17.08], [-3.2, 1.13, 17.08], [-3.2, 0.0, 18.68], [-1.6, 3.4, 18.68], [-1.6, 2.26, 20.28], [-3.2, 1.13, 20.28], [-3.2, 0.0, 21.88], [-1.6, 3.4, 21.88], [-1.6, 2.26, 23.47], [-3.2, 1.13, 23.48], [-3.2, 0.0, 25.08], [-1.61, 3.39, 25.07], [-1.59, 2.25, 26.65], [-3.21, 1.14, 26.71], [-3.24, 4.42, 28.16], [-1.54, 3.42, 28.23], [-4.8, 2.03, 7.8], [-6.4, 1.09, 7.33], [-6.4, 0.0, 9.05], [-4.8, 3.43, 9.08], [-4.8, 2.26, 10.69], [-6.4, 1.13, 10.67], [0.0, 0.0, 12.28], [-4.8, 3.4, 12.28], [-4.8, 2.26, 13.88], [0.0, 1.13, 13.88], [0.0, 0.0, 15.48], [-4.8, 3.4, 15.48], [-4.8, 2.26, 17.08], [0.0, 1.13, 17.08], [0.0, 0.0, 18.68], [-4.8, 3.4, 18.68], [-4.8, 2.26, 20.28], [0.0, 1.13, 20.28], [0.0, 0.0, 21.88], [-4.8, 3.4, 21.88], [-4.8, 2.26, 23.48], [-0.0, 1.13, 23.48], [-0.0, 4.52, 25.07], [-4.8, 3.4, 25.08], [-4.82, 2.24, 26.66], [-6.4, 1.12, 26.67], [-0.01, 0.04, 28.27], [-4.84, 3.33, 28.33], [-0.92, 4.25, 40.67], [-0.92, 1.99, 39.6], [-0.92, 4.25, 38.29], [-0.92, 1.99, 37.1], [-0.92, 4.26, 35.88], [-0.9, 1.99, 34.64], [-0.88, 4.24, 33.41], [-0.85, 1.95, 32.17], [-0.82, 4.17, 30.94], [-0.85, 1.75, 29.69], [-3.05, 1.23, 40.67], [-3.05, 3.5, 39.6], [-3.05, 1.24, 38.29], [-3.05, 3.5, 37.1], [-3.05, 1.24, 35.88], [-3.04, 3.49, 34.69], [-3.02, 1.2, 33.45], [-2.99, 3.44, 32.3], [-2.96, 1.13, 31.01], [-2.99, 3.37, 29.95], [-5.19, 2.74, 40.67], [-5.18, 0.48, 39.6], [-5.18, 2.75, 38.29], [-5.19, 0.48, 37.1], [-5.19, 2.75, 35.88], [-5.18, 0.48, 34.65], [-5.16, 2.73, 33.41], [-5.13, 0.47, 32.2], [-5.13, 2.76, 30.92], [-5.02, 0.65, 29.75]], "relaxed_positions_A": [[-1.6, 2.03, 7.8], [-3.2, 1.09, 7.33], [-3.2, 0.0, 9.05], [-1.6, 3.43, 9.08], [-1.6, 2.26, 10.69], [-3.2, 1.13, 10.67], [-3.2, 0.0, 12.28], [-1.6, 3.4, 12.28], [-1.6, 2.26, 13.88], [-3.2, 1.13, 13.88], [-3.2, 0.0, 15.48], [-1.6, 3.4, 15.48], [-1.6, 2.26, 17.08], [-3.2, 1.13, 17.08], [-3.2, 0.0, 18.68], [-1.6, 3.4, 18.68], [-1.6, 2.26, 20.28], [-3.2, 1.13, 20.28], [-3.2, 0.0, 21.88], [-1.6, 3.4, 21.88], [-1.6, 2.26, 23.48], [-3.2, 1.13, 23.49], [-3.2, 0.0, 25.09], [-1.6, 3.4, 25.07], [-1.59, 2.25, 26.65], [-3.2, 1.15, 26.72], [-3.21, 4.4, 28.15], [-1.53, 3.39, 28.25], [-4.8, 2.03, 7.8], [-6.4, 1.09, 7.33], [-6.4, 0.0, 9.05], [-4.8, 3.43, 9.08], [-4.8, 2.26, 10.69], [-6.4, 1.13, 10.67], [0.0, 0.0, 12.28], [-4.8, 3.4, 12.28], [-4.8, 2.26, 13.88], [0.0, 1.13, 13.88], [0.0, 0.0, 15.48], [-4.8, 3.4, 15.48], [-4.8, 2.26, 17.08], [0.0, 1.13, 17.08], [0.0, 0.0, 18.68], [-4.8, 3.4, 18.68], [-4.8, 2.26, 20.28], [0.0, 1.13, 20.28], [0.0, 0.0, 21.88], [-4.8, 3.4, 21.88], [-4.8, 2.26, 23.48], [0.0, 1.13, 23.48], [0.0, 4.52, 25.08], [-4.8, 3.4, 25.09], [-4.81, 2.24, 26.67], [-6.4, 1.13, 26.67], [-0.02, 0.05, 28.28], [-4.84, 3.36, 28.32], [-0.88, 4.22, 40.74], [-0.88, 1.95, 39.67], [-0.88, 4.22, 38.37], [-0.88, 1.96, 37.17], [-0.88, 4.22, 35.95], [-0.88, 1.96, 34.71], [-0.88, 4.22, 33.49], [-0.87, 1.94, 32.23], [-0.84, 4.17, 31.02], [-0.89, 1.74, 29.75], [-3.02, 1.2, 40.74], [-3.02, 3.46, 39.67], [-3.02, 1.2, 38.37], [-3.02, 3.47, 37.17], [-3.02, 1.2, 35.95], [-3.02, 3.46, 34.74], [-3.0, 1.19, 33.51], [-2.99, 3.44, 32.34], [-3.0, 1.15, 31.07], [-3.02, 3.4, 29.97], [-5.15, 2.71, 40.74], [-5.15, 0.44, 39.67], [-5.15, 2.71, 38.37], [-5.15, 0.45, 37.17], [-5.15, 2.71, 35.95], [-5.15, 0.45, 34.71], [-5.15, 2.71, 33.46], [-5.15, 0.45, 32.27], [-5.14, 2.74, 30.98], [-5.08, 0.62, 29.84]], "largest_force_eV_per_A": 0.015}, "run_times": ["structure search with the learned potential PET-MAD and D3 (86 atoms): 180 s on 16 vCPUs (AMD EPYC).", "r²SCAN+rVV10 potentials and edges of a bulk crystal in our DFT code (2 atoms): 6 s on 16 vCPUs (Intel Xeon).", "HSE06 band edges of a bulk crystal in our DFT code (2 atoms): 7 s on 16 vCPUs (Intel Xeon).", "r²SCAN+rVV10 relaxation of a slab in our DFT code, 3 runs (30 to 86 atoms): 33 to 226 s each on 16 vCPUs (AMD EPYC, Intel Xeon).", "r²SCAN+rVV10 single point of a slab in our DFT code, 3 runs (30 to 86 atoms): 47 to 181 s each on 16 vCPUs (AMD EPYC, Intel Xeon)."]}